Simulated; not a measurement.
{"series": "Pairs of an interstitial Ni with a defect on a site of Si in silicon, at the charge 0", "what_changes": "the partner", "about": "These values are gathered from the members' own records, and the series may have further members that aren't given here. A pair of members is compared in the methods that have both. The methods disagree on it if two put it in opposite orders, each by more than any stated margin, and it's otherwise too close to tell if one is within that margin. Signs are counted likewise. A percentage is null where the mean size is within the margin. Agreement between methods doesn't show that they're right.", "quantities": [{"quantity": "the relaxation volume, in Å³", "methods_and_checks": ["Plane-wave PAW DFT, from supercells' stresses, with each method on its own lattice. Against measurements, and as a share of their mean size, HSE06 missed the volumes of 12 dopants in Si, Ge, GaAs and diamond by 20% on average, the pressure shifts of 16 levels in Si, Ge, GaAs and InP by 19%, and the traceless dipoles of 6 defects in Si and diamond by 26%, with every clear sign right. Most of those levels' shifts are largely the band's own. No other host was checked, and so no oxide or nitride."], "members": [{"member": "Al on a site of Si", "HSE06": 11.8, "DD-r²SCAN": 11.0, "r²SCAN": 10.8}, {"member": "B on a site of Si", "HSE06": -12.1, "DD-r²SCAN": -12.8, "HSEsol": -12.7}, {"member": "Ga on a site of Si", "HSE06": 10.4, "DD-r²SCAN": 9.1, "r²SCAN": 8.8}, {"member": "In on a site of Si", "HSE06": 17.8, "DD-r²SCAN": 16.9, "r²SCAN": 16.8}, {"member": "S on a site of Si", "HSE06": 2.9, "DD-r²SCAN": 3.1, "r²SCAN": 3.2}, {"member": "Se on a site of Si", "HSE06": 7.0, "DD-r²SCAN": 7.0, "r²SCAN": 6.9}, {"member": "Zn on a site of Si", "HSE06": 6.0, "DD-r²SCAN": 4.5, "r²SCAN": 3.7}], "agreement": {"margin": 0.7, "all methods": {"on_each_member's_sign": {"agree": 7, "disagree": 0}, "on_each_pair's_order": {"agree": 20, "disagree": 0, "too_close_to_tell": 1}}, "DD-r²SCAN against HSE06": {"on_each_member's_sign": {"agree": 7, "disagree": 0}, "on_each_pair's_order": {"agree": 21, "disagree": 0}, "mean_difference": -0.714, "mean_absolute_difference_as_percent_of_the_mean_size": 7.9, "mean_absolute_difference_in_changes_between_members_as_percent_of_their_mean_size": 7.1}, "r²SCAN against HSE06": {"on_each_member's_sign": {"agree": 6, "disagree": 0}, "on_each_pair's_order": {"agree": 14, "disagree": 0, "too_close_to_tell": 1}, "mean_difference": -0.95, "mean_absolute_difference_as_percent_of_the_mean_size": 11.3, "mean_absolute_difference_in_changes_between_members_as_percent_of_their_mean_size": 18.4}}}]}